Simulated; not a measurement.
{"stack": "nitrided GeO₂ on Ge(001)", "model": "The clean cell has 193 atoms and is 11.4 × 11.4 Å in the plane. It repeats 17 Å of Ge and 11 Å of amorphous GeO₂, with no vacuum. In the plane the Ge has r²SCAN's lattice constant (a = 5.677 Å). The film is one small, fully bonded network of about 3.6 g/cm³, which stands in for the glass. It has five N atoms near interface 1 and three near interface 2, but its band edges and permittivity are taken as the pure oxide's. The channel's atoms with one, two and three bonds to O or N number 1, 7 and 0 at interface 1, and 4, 3 and 1 at interface 2. The cell is one of 48 networks that were annealed by switching bonds under a model of springs, with four H atoms on chosen sorts of site. The learned potential PET-MAD relaxed the lowest, and r²SCAN chose among eight for a low energy, a clean gap, a small field in the channel and a usual density. The cell was aged until 47 anneals and pushes with PET-MAD proposed nothing that r²SCAN put 0.01 eV lower. r²SCAN then relaxed its atoms and its period. A real interface has many local structures, and this is only one.", "method": "Plane-wave PAW DFT, with waves that fade out about a cutoff of 510 eV and end at 561, the one k-point (¼, ¼, ¼) and 0.01 eV of Gaussian smearing. The meta-GGA r²SCAN and the screened hybrid HSE06 each relaxed all the atoms, at a fixed lattice. A layer's band edges are calculated apart, in the same functional on a k-mesh, and lined up by the potential at its inner atoms. They are the bulk material's, and lack a thin layer's confinement, though a monolayer's are those of the lone sheet. A crystal's have r²SCAN's shift from spin–orbit coupling, which nothing else has, and a glass's lie in the tails of its bands. The edges of Ge are its own crystal's, unstrained, over the whole zone and with r²SCAN's shift from spin–orbit coupling. The edges of amorphous GeO₂ are the mean highest filled and lowest empty levels of 6 bulk cells of about 110 atoms, less any on an atom that lacks a bond. They lie in its bands' tails, lack spin–orbit coupling, and in HSE06 scatter by 0.08 and 0.06 eV. Learned potentials quenched those cells, which were picked from more for a low energy and a wide gap, and DFT relaxed them.", "known_errors": "Against 36 measured valence offsets at insulators, HSE06 was 0.73 eV off on average (36% of their size), mostly too low. That missed our marks, but beat predicting no change between like cases. Against 21 measured barriers for electrons, counted from either edge of the channel, HSE06 was 0.62 eV off on average (19% of their size). That missed our marks, but beat predicting no change between like cases. Laboratories differ by over 1 eV on several of these pairs, and many samples have an interlayer that these stacks lack. So small an interface with a glass has a dipole of its own: over the unstrained models of SiO₂ on Si(001), HSE06's barrier for holes runs from 3.4 to 4.1 eV, a range of 18%. G₀W₀'s edges aren't shown to be better than the hybrids'.", "band_offsets": [{"at": "interface 1, Ge(001) under nitrided GeO₂", "from": "Ge", "into": "amorphous GeO₂", "barrier for holes, eV": {"HSE06": 3.5, "HISS": 4.01, "TASK": 3.1, "r²SCAN": 2.81}, "barrier for electrons, eV": {"HSE06": 1.02, "HISS": 1.35, "TASK": 1.41, "r²SCAN": 0.86}}, {"at": "interface 2, Ge(001) under nitrided GeO₂", "from": "Ge", "into": "amorphous GeO₂", "barrier for holes, eV": {"HSE06": 3.35, "HISS": 3.85, "TASK": 2.94, "r²SCAN": 2.65}, "barrier for electrons, eV": {"HSE06": 1.17, "HISS": 1.5, "TASK": 1.56, "r²SCAN": 1.02}}], "layers": [{"material": "Ge", "heights_angstrom": [0.0, 17.3], "bulk_gap_eV": {"HSE06": 0.67, "HISS": 0.93, "TASK": 0.73, "r²SCAN": 0.26}, "the edges' shifts by G₀W₀ from HSE06, in the bulk crystal, eV": {"valence": -0.51, "conduction": -0.39}, "HSE06's slope of an electron's energy along z, eV/nm, by a fit that is drawn towards zero where the sites scatter": 0.0}, {"material": "amorphous GeO₂", "heights_angstrom": [17.3, 28.0], "bulk_gap_eV": {"HSE06": 5.19, "HISS": 6.28, "TASK": 5.23, "r²SCAN": 3.94}, "HSE06's slope of an electron's energy along z, eV/nm, by a fit that is drawn towards zero where the sites scatter": 0.15}], "this_cell's_own_gap_at_its_k_point_eV": {"HSE06": 1.29, "HISS": 1.58, "TASK": 1.29, "r²SCAN": 0.88}, "structure_in_HSE06": {"lattice_angstrom": [[11.353, 0.0, 0.0], [0.0, 11.353, 0.0], [0.416, -0.037, 28.025]], "symbols": ["Ge", "Ge", "Ge", "Ge", "Ge", "Ge", "Ge", "Ge", "Ge", "Ge", "Ge", "Ge", "Ge", "Ge", "Ge", "Ge", "Ge", "Ge", "Ge", "Ge", "Ge", "Ge", "Ge", "Ge", "Ge", "Ge", "Ge", "Ge", "Ge", "Ge", "Ge", "Ge", "Ge", "Ge", "Ge", "Ge", "Ge", "Ge", "Ge", "Ge", "Ge", "Ge", "Ge", "Ge", "Ge", "Ge", "Ge", "Ge", "Ge", "Ge", "Ge", "Ge", "Ge", "Ge", "Ge", "Ge", "Ge", "Ge", "Ge", "Ge", "Ge", "Ge", "Ge", "Ge", "Ge", "Ge", "Ge", "Ge", "Ge", "Ge", "Ge", "Ge", "Ge", "Ge", "Ge", "Ge", "Ge", "Ge", "Ge", "Ge", "Ge", "Ge", "Ge", "Ge", "Ge", "Ge", "Ge", "Ge", "Ge", "Ge", "Ge", "Ge", "Ge", "Ge", "Ge", "Ge", "Ge", "H", "H", "N", "N", "N", "N", "N", "N", "N", "N", "H", "Ge", "H", "Ge", "Ge", "Ge", "Ge", "Ge", "Ge", "Ge", "Ge", "Ge", "Ge", "Ge", "Ge", "Ge", "Ge", "Ge", "Ge", "Ge", "Ge", "Ge", "Ge", "Ge", "Ge", "Ge", "Ge", "Ge", "Ge", "Ge", "O", "O", "O", "O", "O", "O", "O", "O", "O", "O", "O", "O", "O", "O", "O", "O", "O", "O", "O", "O", "O", "O", "O", "O", "O", "O", "O", "O", "O", "O", "O", "O", "O", "O", "O", "O", "O", "O", "O", "O", "O", "O", "O", "O", "O", "O", "O", "O", "O", "O", "O", "O", "O", "O", "O", "O"], "positions_angstrom": [[1.19, 0.94, 0.86], [4.47, 4.41, 1.01], [1.5, 7.09, 1.04], [4.53, 10.05, 0.78], [7.7, 1.93, 1.21], [9.56, 3.57, 1.07], [6.95, 6.56, 0.81], [10.66, 10.59, 0.97], [0.17, 2.73, 2.22], [2.96, 11.27, 2.25], [0.17, 8.69, 2.27], [2.95, 5.68, 2.39], [5.81, 2.86, 2.39], [8.8, 0.07, 2.32], [5.89, 8.46, 2.08], [8.63, 5.53, 2.25], [1.54, 4.17, 3.68], [4.38, 1.36, 3.66], [1.62, 9.92, 3.79], [4.44, 7.15, 3.67], [7.22, 4.27, 3.82], [10.15, 1.43, 3.82], [7.32, 9.87, 3.56], [10.07, 7.11, 3.55], [0.2, 11.35, 5.19], [2.97, 2.78, 5.11], [0.13, 5.67, 5.02], [3.04, 8.5, 5.15], [5.87, 11.29, 5.01], [8.68, 2.84, 5.17], [5.82, 5.73, 5.14], [8.68, 8.48, 5.05], [1.59, 1.41, 6.59], [4.39, 4.25, 6.5], [1.58, 7.04, 6.48], [4.46, 9.93, 6.53], [7.25, 1.36, 6.49], [10.1, 4.29, 6.54], [7.26, 7.13, 6.54], [10.1, 9.9, 6.51], [0.15, 2.85, 7.96], [3.03, 11.33, 7.94], [0.18, 8.47, 7.9], [2.99, 5.64, 7.94], [5.83, 2.81, 7.88], [8.68, 11.33, 7.93], [5.85, 8.52, 7.97], [8.68, 5.7, 7.93], [1.58, 4.24, 9.38], [4.43, 1.41, 9.34], [1.61, 9.88, 9.33], [4.41, 7.08, 9.38], [7.24, 4.26, 9.29], [10.08, 1.42, 9.37], [7.28, 9.93, 9.37], [10.11, 7.1, 9.35], [0.18, 11.3, 10.72], [3.01, 2.8, 10.76], [0.17, 5.69, 10.77], [3.0, 8.49, 10.82], [5.85, 0.01, 10.75], [8.63, 2.89, 10.75], [5.85, 5.64, 10.76], [8.7, 8.51, 10.76], [1.61, 1.33, 12.15], [4.43, 4.21, 12.18], [1.57, 7.06, 12.25], [4.48, 9.93, 12.2], [7.19, 1.48, 12.16], [10.06, 4.33, 12.16], [7.28, 7.08, 12.17], [10.13, 9.9, 12.17], [11.46, 2.79, 13.41], [3.08, 11.34, 13.63], [11.47, 8.46, 13.68], [3.03, 5.59, 13.59], [5.76, 2.81, 13.7], [8.67, 0.06, 13.43], [5.9, 8.49, 13.6], [8.69, 5.76, 13.68], [1.52, 4.09, 14.84], [4.37, 1.38, 15.24], [1.64, 9.89, 14.97], [4.47, 7.04, 14.98], [7.28, 4.24, 14.99], [10.04, 1.45, 14.86], [7.34, 10.03, 14.9], [9.98, 7.21, 15.28], [11.56, 0.08, 16.15], [2.5, 2.54, 16.5], [0.34, 5.7, 16.22], [2.76, 8.14, 16.32], [5.96, 11.28, 16.49], [8.72, 2.86, 16.34], [6.02, 5.79, 16.4], [9.04, 9.27, 16.5], [7.23, 1.6, 17.77], [9.65, 3.71, 17.21], [10.07, 10.31, -0.4], [2.93, 3.6, 18.01], [8.08, 9.39, 18.11], [8.18, 1.14, 19.31], [10.46, 10.29, 17.16], [1.22, 1.31, 17.18], [2.24, 1.25, 27.14], [7.75, 1.86, 27.42], [8.11, 4.19, 25.6], [7.17, 4.08, 25.25], [7.31, 9.99, 22.36], [5.93, 10.04, 22.95], [2.05, 0.04, 25.79], [8.6, 5.89, 25.9], [5.38, 2.53, 21.41], [7.32, 7.78, 18.5], [8.44, 2.45, 20.63], [8.42, 10.63, 19.48], [2.79, 1.54, 22.97], [1.55, 0.64, 18.82], [6.36, 0.93, 26.78], [1.51, 7.44, 23.09], [7.44, 7.04, 23.06], [4.54, 9.03, 18.71], [3.48, 8.9, -1.06], [4.67, 3.77, 18.58], [11.62, 2.32, 21.17], [11.09, 9.62, 18.76], [3.9, 0.02, 20.58], [2.52, 5.15, 24.75], [8.85, 5.6, 20.57], [4.48, 7.35, 24.21], [3.43, 2.56, 26.57], [1.53, 4.45, 18.83], [11.62, 6.65, 26.59], [8.89, 2.74, 26.32], [0.48, 6.88, 20.18], [8.6, 0.03, 24.73], [11.08, 9.37, 25.18], [10.35, 5.88, 25.71], [1.23, 2.27, 22.64], [4.2, 2.58, 22.72], [1.67, 6.78, 16.53], [4.13, 9.72, 20.24], [7.23, 10.13, 20.62], [6.97, -0.03, 25.44], [0.45, 0.95, 20.13], [4.97, 10.18, 17.46], [7.75, 6.84, 24.74], [3.72, 3.7, 27.87], [0.55, 6.19, 28.25], [4.18, 5.66, 24.59], [4.91, 8.19, 25.69], [7.09, 2.68, 21.76], [11.2, 7.89, 18.89], [8.35, 6.84, 19.49], [8.34, 11.27, 23.0], [2.89, 0.11, 21.98], [11.55, 8.28, 23.9], [8.21, 8.5, 22.55], [7.98, 5.69, 22.09], [9.39, 1.54, 25.12], [6.07, 5.44, 28.25], [10.03, 10.22, 20.03], [11.36, 8.39, 26.61], [5.71, 7.34, 22.98], [1.79, 6.25, 25.87], [5.94, 0.0, 28.19], [11.53, 4.77, 17.74], [5.34, 5.25, 17.94], [2.96, 0.91, 24.58], [9.92, 2.36, 21.58], [1.86, 5.99, 19.59], [5.7, 2.48, 18.03], [4.81, 3.78, 20.33], [10.21, 3.38, 27.3], [1.63, 5.68, 23.3], [5.03, 1.91, 26.18], [3.2, 0.94, 19.27], [7.22, 7.02, 16.91], [2.62, 3.49, 25.27], [10.55, 5.88, 20.84], [8.55, 4.03, 19.83], [2.67, 9.81, 26.15], [1.15, 7.85, 21.44], [8.31, 6.8, 27.37], [0.48, 10.95, 25.19], [1.37, 10.25, 18.78], [3.18, 8.24, 18.02], [9.41, 9.9, 25.2], [0.89, 3.6, 20.2], [3.06, 8.12, 23.54], [5.73, 7.87, 19.17], [5.38, 0.88, 20.83], [3.09, 7.59, 27.86]]}, "run_times": ["r²SCAN relaxation (193 atoms): 110 s on 16 vCPUs (AMD EPYC).", "r²SCAN single point with a search for lower states in the DFT code (193 atoms): 179 s on 16 vCPUs (AMD EPYC).", "HSE06 relaxation (193 atoms): 240 s on 32 vCPUs (AMD EPYC).", "HSE06 single point with a search for lower states in the DFT code (193 atoms): 44 s on one H100.", "HISS single point with a search for lower states in the DFT code (193 atoms): 66 s on one H100.", "TASK single point with a search for lower states in the DFT code (193 atoms): 161 s on 16 vCPUs (AMD EPYC)."]}